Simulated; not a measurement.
{"material": "Fm-3m VN(100) on C2/c Nb₂O₅(100)", "family": "metals on semiconductors and insulators", "design": {"substrate": "Nb2O5", "film": "VN", "fit": 1}, "method": "One abrupt interface between two stoichiometric slabs in vacuum, at 0 K, with the film strained to the substrate. Indices are on the axes of each space group's standard setting. Each crystal was relaxed beforehand in r²SCAN+rVV10 in VASP. The learned potential PET-MAD ranked its faces and endings, and with D3 chose the arrangement, and but for magnetic metals and some other magnets set the film's thinning and inner displacements and each slab's far face, which DFT holds as they are. r²SCAN+rVV10 in our DFT code (PAW, 480 eV, dipole correction) relaxed up to 6 Å on each side of the interface, and the same atoms of each slab alone, for up to three pairs of endings. The values are those of the pair with the highest work of separation less the cost of its two cuts, which is the potential's less what the bare slabs gain in DFT. Band edges are those of the unstrained bulk crystals in HSE06, plus any spin–orbit shift from r²SCAN in VASP, lined up by the atoms' potentials in each slab's middle, and followed to the interface along any field there.", "check_against_measurements": {"summary": "The barriers were compared with published measurements on 249 pairs, whatever face was measured and with a pair's two barriers related by its measured gap, and were 0.45 eV off for electrons and 0.53 for holes (root mean square), with the largest misses on wide gaps. Their differences between two substrates under one metal beat predicting none, though for electrons only narrowly without the gaps of over 5 eV, but those between two metals on one substrate didn't: they were 0.44 eV off against 0.38, though 70% of those measured at 0.2 eV or more had the right sign. The works were compared with those of 62 pairs, mostly from liquid drops on ceramics or glass and then raised by 28% (the median by which the solid metals' calculated surface energies exceed their liquids' measured surface tensions), and were 0.76 J/m² too high on average, most of all on nitrides, SiC and diamond, and their differences were worse than predicting none (1.04 against 0.54 J/m²). The dipole is unchecked. Where two metals' barriers were calculated to differ by 0.65 eV or more, the measured difference was typically a third of that, so a ranking of metals is the calculation's, and may not hold in real contacts. The 25 electron barriers that were calculated at 0.6 eV or less, with 1.5 eV or more for holes, were 0.5 eV too low on average. About a fifth of the library was added after this comparison: most of its magnets, ordered alloys and semimetals, every crystal of over 24 atoms, and those with Pr, Nd or a noble gas. Eleven electron barriers with those metals, seven of them Cr's, were then 0.77 eV off, or 0.43 without Cr on BN, which was 2.2 eV too low. Three more were stopped unfinished.", "properties": {"electron barrier": {"bar": "missed, with an error in a change of substrate of 0.63 eV, against a bar of 0.40 and 1.31 for predicting no change", "least_change_taken_as_resolved": "0.65 eV"}, "hole barrier": {"bar": "missed, with an error in a change of substrate of 0.80 eV, against a bar of 0.40 and 1.71 for predicting no change", "least_change_taken_as_resolved": "0.8 eV"}}, "failed": {"a barrier's change between two metals on one substrate": "an error of 0.44 eV, against a bar of 0.40 and 0.38 for predicting no change", "work of separation": "an error in a change of 1.04 J/m², against a bar of 0.45 and 0.54 for predicting no change"}}, "known_limit": "Against measurements of liquid metals on crystals with a gap, this method's works of separation did worse than predicting no change. They are those of ideal, clean faces, and can be many times the measured ones, above all on diamond, SiC and nitrides. Our DFT code often warns that a k-mesh, which is shifted off Γ, lacks the crystal's symmetry. For 107 bulk crystals with that warning, the HSE06 gaps were within 0.1 eV of VASP's. Its effect on the slabs is untested.", "warnings": ["VN is taken to have no magnetic order, and so has no spin here, whether or not r²SCAN would give it a moment.", "Nothing tests how far the two crystals would react in time, or whether this interface could be grown. Other faces, endings or oxygen contents can give very different values."], "caution": "Some of these results are doubtful; see the notes after them.", "substrate": {"formula": "Nb2O5", "space_group": "C2/c", "lattice_lengths_A": [12.77, 4.868, 5.545], "face": "(100)", "cells_in_the_ending": 1, "outer_planes_before_relaxing": "O₂, Nb₂ at 0.8 Å, O₂ at 1.2 Å, O₂ at 2.5 Å", "on_the_relaxed_bare_face": "each element's outermost atom lies at a depth of 0.0 Å for O and 0.9 Å for Nb", "hse06_gap_eV": 4.11, "r2scan_rvv10_gap_without_spin_orbit_coupling_eV": 3.09, "spin_orbit_coupling_included": true, "bare_ionisation_energy_eV": 8.82, "bare_electron_affinity_eV": 4.71}, "film": {"formula": "VN", "space_group": "Fm-3m", "lattice_lengths_A": [4.099, 4.099, 4.099], "face": "(100)", "cells_in_the_ending": 1, "outer_planes_before_relaxing": "VN, VN at 2.0 Å", "on_the_relaxed_bare_face": "each element's outermost atom lies at a depth of 0.0 Å for N and 0.3 Å for V", "note": "The lattice lengths are the unstrained crystal's, and the bare levels the strained film's.", "bare_work_function_eV": 3.8}, "fit": "10 cells of VN(100) on 3 of Nb₂O₅(100), with [011] along [001], in 81.0 Å² and 246 atoms; the film is strained by +0.8% and −4.4% in the plane and +1.2% along its normal", "values": {"electron_barrier_eV": 0.27, "hole_barrier_eV": 3.83, "work_of_separation_J_per_m2": 1.56, "shortest_distance_across_A": 1.98, "interface_dipole_eV": -1.19}, "standard_errors": {"electron_barrier_eV": 0.2, "hole_barrier_eV": 0.2, "interface_dipole_eV": 0.2}, "definitions": {"electron_barrier_eV": "The substrate's conduction edge less the Fermi level.", "hole_barrier_eV": "The Fermi level less the substrate's valence edge.", "work_of_separation_J_per_m2": "The energy to part the interface into two relaxed slabs, with the film still strained.", "shortest_distance_across_A": "The shortest distance between an atom of the substrate and one of the film.", "interface_dipole_eV": "How far joining raises the film's levels against the substrate's, from where a common vacuum level puts them.", "standard_errors": "Rough allowances for tied endings, a field in a slab, charge in r²SCAN's bands or a semimetal's gap on the k-mesh. They aren't statistical, and leave out the method's own error."}, "search": ["the learned potential PET-MAD, with D3's dispersion, relaxed 32 placings, and has a work of separation of 1.79 J/m² for this one", "Nb₂O₅ ends, before relaxing and in one cell of its face, in O₂, Nb₂ at 0.8 Å, O₂ at 1.2 Å, O₂ at 2.5 Å", "VN ends, before relaxing and in one cell of its face, in VN, VN at 2.0 Å"], "other_endings": [], "bonding": "shortest distance across 1.98 Å (V–O, the film's atom first); contacts within 1.17 times their covalent radii and 0.7 Å of both atoms' shortest: V–O 12.3 per nm² at 1.98–2.23 Å, N–Nb 4.9 per nm² at 2.24–2.37 Å", "structure": {"cell_A": [[0.0, 5.545, 0.0], [-14.604, 0.0, 0.0], [0.0, 0.0, 43.2]], "symbols": "O O Nb Nb O O O O O O Nb Nb O O O O Nb Nb O O O O O O Nb Nb O O O O Nb Nb O O O O O O Nb Nb O O O O Nb Nb O O O O O O Nb Nb O O O O Nb Nb O O O O O O Nb Nb O O O O Nb Nb O O O O O O Nb Nb O O O O Nb Nb O O O O O O Nb Nb O O O O Nb Nb O O O O O O Nb Nb O O O O Nb Nb O O O O O O Nb Nb O O V N V N V N V N V N V N V N V N V N V N V N V N V N V N V N V N V N V N V N V N V N V N V N V N V N V N V N V N V N V N V N V N V N V N V N V N V N V N V N V N V N V N V N V N V N V N V N V N V N V N V N V N V N V N V N V N V N V N V N V N", "substrate_atoms": 126, "positions_from_the_learned_potential_A": [[-9.59, 5.12, 6.68], [-5.01, 2.35, 6.67], [-8.66, 3.54, 7.47], [-5.95, 0.77, 7.47], [-7.41, 2.12, 7.46], [-7.2, 4.9, 7.46], [-5.38, 0.87, 9.27], [-9.22, 3.64, 9.27], [-7.02, 2.78, 10.6], [-7.58, 0.01, 10.6], [-6.05, 1.32, 11.0], [-8.55, 4.09, 11.0], [-5.22, 4.97, 11.81], [-9.38, 2.2, 11.81], [-6.95, 1.14, 12.9], [-7.65, 3.91, 12.9], [-6.13, 4.81, 13.72], [-8.48, 2.03, 13.72], [-5.14, 3.34, 14.1], [-9.46, 0.57, 14.1], [-7.79, 2.5, 15.44], [-6.82, 5.27, 15.44], [-9.46, 4.43, 16.78], [-5.14, 1.66, 16.78], [-8.48, 2.97, 17.16], [-6.13, 0.19, 17.16], [-7.65, 1.09, 17.97], [-6.95, 3.86, 17.97], [-9.37, 2.78, 19.07], [-5.21, 0.05, 19.17], [-8.56, 0.93, 19.89], [-6.09, 3.7, 19.88], [-7.61, 5.01, 20.24], [-7.03, 2.22, 20.29], [-5.78, 4.14, 21.85], [-9.07, 1.33, 21.81], [-7.63, 0.03, 24.0], [-7.64, 2.84, 24.02], [-6.19, 4.24, 23.63], [-8.95, 1.47, 23.64], [-4.92, 2.78, 24.15], [-10.24, 0.02, 24.23], [-4.73, 5.12, 6.68], [-0.14, 2.35, 6.67], [-3.79, 3.54, 7.47], [-1.09, 0.77, 7.47], [-2.54, 2.12, 7.46], [-2.33, 4.9, 7.46], [-0.51, 0.87, 9.27], [-4.36, 3.64, 9.27], [-2.15, 2.78, 10.6], [-2.72, 0.01, 10.6], [-1.18, 1.32, 11.0], [-3.68, 4.09, 11.0], [-0.35, 4.97, 11.81], [-4.52, 2.2, 11.81], [-2.08, 1.14, 12.9], [-2.79, 3.91, 12.9], [-1.26, 4.81, 13.72], [-3.61, 2.03, 13.72], [-0.28, 3.34, 14.1], [-4.59, 0.57, 14.1], [-2.92, 2.5, 15.44], [-1.95, 5.27, 15.44], [-4.59, 4.43, 16.78], [-0.28, 1.66, 16.78], [-3.61, 2.97, 17.16], [-1.26, 0.19, 17.16], [-2.79, 1.09, 17.97], [-2.08, 3.86, 17.97], [-4.53, 2.82, 19.17], [-0.36, 0.01, 19.07], [-3.64, 0.93, 19.88], [-1.18, 3.7, 19.88], [-2.71, 4.99, 20.29], [-2.12, 2.24, 20.24], [-0.67, 4.12, 21.81], [-3.95, 1.37, 21.84], [-2.13, 0.09, 24.03], [-2.16, 2.86, 23.99], [-0.79, 4.25, 23.64], [-3.54, 1.47, 23.63], [-14.13, 2.82, 24.23], [-4.86, 0.04, 24.14], [-14.46, 5.12, 6.68], [-9.88, 2.35, 6.67], [-13.53, 3.54, 7.47], [-10.82, 0.77, 7.47], [-12.27, 2.12, 7.46], [-12.07, 4.9, 7.46], [-10.25, 0.87, 9.27], [-14.09, 3.64, 9.27], [-11.89, 2.78, 10.6], [-12.45, 0.01, 10.6], [-10.92, 1.32, 11.0], [-13.42, 4.09, 11.0], [-10.09, 4.97, 11.81], [-14.25, 2.2, 11.81], [-11.82, 1.14, 12.9], [-12.52, 3.91, 12.9], [-11.0, 4.81, 13.72], [-13.35, 2.03, 13.72], [-10.01, 3.34, 14.1], [-14.33, 0.57, 14.1], [-12.66, 2.5, 15.44], [-11.68, 5.27, 15.44], [-14.33, 4.43, 16.78], [-10.01, 1.66, 16.78], [-13.35, 2.97, 17.16], [-11.0, 0.19, 17.16], [-12.52, 1.09, 17.97], [-11.82, 3.86, 17.97], [-14.24, 2.82, 19.09], [-10.1, 0.05, 19.09], [-13.4, 0.88, 19.75], [-10.94, 3.65, 19.75], [-12.49, 4.94, 20.21], [-11.85, 2.17, 20.21], [-10.0, 4.12, 21.45], [-14.35, 1.36, 21.44], [-11.86, 0.54, 22.52], [-12.51, 3.33, 22.51], [-11.03, 4.34, 22.93], [-13.32, 1.58, 22.92], [-10.41, 2.82, 24.06], [-13.99, 0.1, 24.07], [-0.35, 4.21, 36.26], [-13.49, 2.83, 36.53], [-1.8, 2.82, 34.46], [-0.34, 4.21, 34.32], [-0.34, 4.21, 32.28], [-1.8, 2.83, 32.28], [-2.0, 2.75, 30.33], [-0.54, 4.23, 30.2], [-0.56, 4.17, 28.05], [-1.97, 2.8, 28.22], [-2.02, 2.93, 26.21], [-0.54, 4.25, 26.06], [-12.03, 4.21, 36.26], [-10.56, 2.83, 36.53], [-13.49, 2.82, 34.46], [-12.02, 4.21, 34.32], [-12.03, 4.21, 32.28], [-13.49, 2.83, 32.28], [-13.65, 2.96, 30.33], [-12.12, 4.21, 30.19], [-12.12, 4.17, 27.98], [-13.63, 2.9, 28.2], [-13.66, 2.79, 26.15], [-12.21, 4.24, 25.96], [-9.11, 4.21, 36.26], [-7.64, 2.83, 36.53], [-10.56, 2.82, 34.46], [-9.1, 4.21, 34.32], [-9.1, 4.21, 32.28], [-10.56, 2.83, 32.28], [-10.72, 2.74, 30.31], [-9.32, 4.22, 30.21], [-9.28, 4.32, 28.09], [-10.68, 2.81, 28.15], [-10.82, 2.86, 26.12], [-9.23, 4.14, 26.13], [-6.19, 4.21, 36.26], [-4.72, 2.83, 36.53], [-7.64, 2.82, 34.46], [-6.18, 4.21, 34.32], [-6.18, 4.21, 32.28], [-7.64, 2.83, 32.28], [-7.88, 2.86, 30.33], [-6.36, 4.17, 30.18], [-6.33, 4.1, 28.03], [-7.85, 2.82, 28.22], [-7.7, 2.82, 26.21], [-6.3, 4.21, 26.02], [-3.27, 4.21, 36.26], [-1.8, 2.83, 36.53], [-4.72, 2.82, 34.46], [-3.26, 4.21, 34.32], [-3.26, 4.21, 32.28], [-4.72, 2.83, 32.28], [-4.88, 2.89, 30.32], [-3.37, 4.23, 30.22], [-3.33, 4.3, 28.09], [-4.8, 2.84, 28.22], [-4.97, 2.74, 26.2], [-3.49, 4.2, 26.11], [-0.35, 1.44, 36.26], [-13.49, 0.06, 36.53], [-1.8, 0.05, 34.46], [-0.34, 1.44, 34.32], [-0.34, 1.44, 32.28], [-1.8, 0.06, 32.28], [-1.96, 0.17, 30.33], [-0.43, 1.47, 30.22], [-0.38, 1.51, 28.09], [-1.88, 0.1, 28.22], [-2.07, 0.01, 26.2], [-0.57, 1.46, 26.17], [-12.03, 1.44, 36.26], [-10.56, 0.06, 36.53], [-13.49, 0.05, 34.46], [-12.02, 1.44, 34.32], [-12.03, 1.44, 32.28], [-13.49, 0.06, 32.28], [-13.63, 5.53, 30.3], [-12.23, 1.47, 30.17], [-12.24, 1.52, 27.98], [-13.63, 0.05, 28.16], [-13.64, 0.2, 26.12], [-12.16, 1.44, 25.94], [-9.11, 1.44, 36.26], [-7.64, 0.06, 36.53], [-10.56, 0.05, 34.46], [-9.1, 1.44, 34.32], [-9.1, 1.44, 32.28], [-10.56, 0.06, 32.28], [-10.79, 0.14, 30.32], [-9.23, 1.41, 30.2], [-9.23, 1.32, 28.04], [-10.78, 0.09, 28.19], [-10.64, 5.5, 26.15], [-9.21, 1.43, 26.06], [-6.19, 1.44, 36.26], [-4.72, 0.06, 36.53], [-7.64, 0.05, 34.46], [-6.18, 1.44, 34.32], [-6.18, 1.44, 32.28], [-7.64, 0.06, 32.28], [-7.8, 5.51, 30.3], [-6.34, 1.44, 30.23], [-6.3, 1.54, 28.11], [-7.72, 0.04, 28.2], [-7.84, 5.5, 26.2], [-6.36, 1.38, 26.13], [-3.27, 1.44, 36.26], [-1.8, 0.06, 36.53], [-4.72, 0.05, 34.46], [-3.26, 1.44, 34.32], [-3.26, 1.44, 32.28], [-4.72, 0.06, 32.28], [-4.94, 5.52, 30.33], [-3.48, 1.43, 30.2], [-3.42, 1.35, 28.05], [-4.91, 0.03, 28.23], [-4.84, 0.09, 26.2], [-3.43, 1.46, 26.03]], "relaxed_positions_A": [[-9.59, 5.12, 6.68], [-5.01, 2.35, 6.67], [-8.66, 3.54, 7.47], [-5.95, 0.77, 7.47], [-7.41, 2.12, 7.46], [-7.2, 4.9, 7.46], [-5.38, 0.87, 9.27], [-9.22, 3.64, 9.27], [-7.02, 2.78, 10.6], [-7.58, 0.01, 10.6], [-6.05, 1.32, 11.0], [-8.55, 4.09, 11.0], [-5.22, 4.97, 11.81], [-9.38, 2.2, 11.81], [-6.95, 1.14, 12.9], [-7.65, 3.91, 12.9], [-6.13, 4.81, 13.72], [-8.48, 2.03, 13.72], [-5.14, 3.34, 14.1], [-9.46, 0.57, 14.1], [-7.79, 2.5, 15.44], [-6.82, 5.27, 15.44], [-9.46, 4.43, 16.78], [-5.14, 1.66, 16.78], [-8.48, 2.97, 17.16], [-6.13, 0.19, 17.16], [-7.65, 1.09, 17.97], [-6.95, 3.86, 17.97], [-9.37, 2.78, 19.05], [-5.2, 0.05, 19.14], [-8.59, 0.96, 19.95], [-6.08, 3.73, 19.91], [-7.6, 5.04, 20.23], [-7.05, 2.25, 20.27], [-5.73, 4.16, 21.81], [-9.09, 1.35, 21.81], [-7.57, 0.12, 23.92], [-7.64, 2.93, 23.96], [-6.19, 4.28, 23.62], [-8.94, 1.52, 23.71], [-4.9, 2.85, 24.13], [-10.25, 0.07, 24.18], [-4.73, 5.12, 6.68], [-0.14, 2.35, 6.67], [-3.79, 3.54, 7.47], [-1.09, 0.77, 7.47], [-2.54, 2.12, 7.46], [-2.33, 4.9, 7.46], [-0.51, 0.87, 9.27], [-4.36, 3.64, 9.27], [-2.15, 2.78, 10.6], [-2.72, 0.01, 10.6], [-1.18, 1.32, 11.0], [-3.68, 4.09, 11.0], [-0.35, 4.97, 11.81], [-4.52, 2.2, 11.81], [-2.08, 1.14, 12.9], [-2.79, 3.91, 12.9], [-1.26, 4.81, 13.72], [-3.61, 2.03, 13.72], [-0.28, 3.34, 14.1], [-4.59, 0.57, 14.1], [-2.92, 2.5, 15.44], [-1.95, 5.27, 15.44], [-4.59, 4.43, 16.78], [-0.28, 1.66, 16.78], [-3.61, 2.97, 17.16], [-1.26, 0.19, 17.16], [-2.79, 1.09, 17.97], [-2.08, 3.86, 17.97], [-4.53, 2.82, 19.14], [-0.37, 0.0, 19.05], [-3.65, 0.96, 19.9], [-1.14, 3.74, 19.98], [-2.69, 5.02, 20.27], [-2.14, 2.27, 20.23], [-0.65, 4.1, 21.83], [-4.01, 1.39, 21.81], [-2.11, 0.16, 23.97], [-2.17, 2.88, 23.94], [-0.81, 4.29, 23.75], [-3.57, 1.5, 23.62], [-14.08, 2.84, 24.2], [-4.85, 0.08, 24.13], [-14.46, 5.12, 6.68], [-9.88, 2.35, 6.67], [-13.53, 3.54, 7.47], [-10.82, 0.77, 7.47], [-12.27, 2.12, 7.46], [-12.07, 4.9, 7.46], [-10.25, 0.87, 9.27], [-14.09, 3.64, 9.27], [-11.89, 2.78, 10.6], [-12.45, 0.01, 10.6], [-10.92, 1.32, 11.0], [-13.42, 4.09, 11.0], [-10.09, 4.97, 11.81], [-14.25, 2.2, 11.81], [-11.82, 1.14, 12.9], [-12.52, 3.91, 12.9], [-11.0, 4.81, 13.72], [-13.35, 2.03, 13.72], [-10.01, 3.34, 14.1], [-14.33, 0.57, 14.1], [-12.66, 2.5, 15.44], [-11.68, 5.27, 15.44], [-14.33, 4.43, 16.78], [-10.01, 1.66, 16.78], [-13.35, 2.97, 17.16], [-11.0, 0.19, 17.16], [-12.52, 1.09, 17.97], [-11.82, 3.86, 17.97], [-14.24, 2.83, 19.08], [-10.1, 0.06, 19.07], [-13.41, 0.9, 19.78], [-10.93, 3.67, 19.78], [-12.48, 4.95, 20.19], [-11.86, 2.17, 20.19], [-9.98, 4.15, 21.43], [-14.37, 1.37, 21.42], [-11.84, 0.61, 22.45], [-12.52, 3.38, 22.44], [-11.05, 4.4, 22.9], [-13.31, 1.62, 22.91], [-10.43, 2.9, 24.02], [-13.93, 0.13, 24.03], [-0.5, 4.26, 36.25], [-13.64, 2.88, 36.51], [-1.96, 2.87, 34.44], [-0.49, 4.26, 34.3], [-0.5, 4.26, 32.26], [-1.96, 2.88, 32.26], [-1.95, 2.74, 30.27], [-0.56, 4.26, 30.18], [-0.52, 4.17, 27.97], [-2.01, 2.83, 28.17], [-2.02, 2.91, 26.16], [-0.55, 4.29, 25.97], [-12.18, 4.26, 36.25], [-10.72, 2.88, 36.51], [-13.64, 2.87, 34.44], [-12.18, 4.26, 34.3], [-12.18, 4.26, 32.26], [-13.64, 2.88, 32.26], [-13.6, 3.04, 30.31], [-12.07, 4.28, 30.17], [-12.09, 4.31, 27.91], [-13.58, 2.98, 28.2], [-13.71, 2.81, 26.15], [-12.2, 4.29, 25.89], [-9.26, 4.26, 36.25], [-7.8, 2.88, 36.51], [-10.72, 2.87, 34.44], [-9.26, 4.26, 34.3], [-9.26, 4.26, 32.26], [-10.72, 2.88, 32.26], [-10.68, 2.8, 30.29], [-9.29, 4.27, 30.2], [-9.34, 4.37, 28.05], [-10.72, 2.87, 28.11], [-10.83, 2.92, 26.06], [-9.2, 4.24, 26.1], [-6.34, 4.26, 36.25], [-4.88, 2.88, 36.51], [-7.8, 2.87, 34.44], [-6.34, 4.26, 34.3], [-6.34, 4.26, 32.26], [-7.8, 2.88, 32.26], [-7.88, 2.81, 30.27], [-6.4, 4.2, 30.16], [-6.36, 4.06, 27.99], [-7.93, 2.84, 28.18], [-7.71, 2.92, 26.19], [-6.3, 4.29, 25.96], [-3.42, 4.26, 36.25], [-1.96, 2.88, 36.51], [-4.88, 2.87, 34.44], [-3.41, 4.26, 34.3], [-3.42, 4.26, 32.26], [-4.88, 2.88, 32.26], [-4.86, 2.99, 30.27], [-3.34, 4.28, 30.21], [-3.39, 4.36, 28.09], [-4.78, 2.85, 28.2], [-4.96, 2.85, 26.21], [-3.43, 4.24, 26.08], [-0.5, 1.49, 36.25], [-13.64, 0.11, 36.51], [-1.96, 0.1, 34.44], [-0.49, 1.49, 34.3], [-0.5, 1.49, 32.26], [-1.96, 0.1, 32.26], [-1.93, 0.25, 30.29], [-0.38, 1.51, 30.2], [-0.41, 1.61, 28.07], [-1.85, 0.11, 28.2], [-2.02, 0.15, 26.2], [-0.55, 1.47, 26.12], [-12.18, 1.49, 36.25], [-10.72, 0.11, 36.51], [-13.64, 0.1, 34.44], [-12.18, 1.49, 34.3], [-12.18, 1.49, 32.26], [-13.64, 0.1, 32.26], [-13.61, 5.54, 30.29], [-12.24, 1.52, 30.17], [-12.29, 1.57, 27.92], [-13.64, 0.1, 28.11], [-13.52, 0.17, 26.06], [-12.14, 1.5, 25.88], [-9.26, 1.49, 36.25], [-7.8, 0.11, 36.51], [-10.72, 0.1, 34.44], [-9.26, 1.49, 34.3], [-9.26, 1.49, 32.26], [-10.72, 0.1, 32.26], [-10.74, 0.23, 30.3], [-9.23, 1.44, 30.15], [-9.28, 1.34, 27.94], [-10.81, 0.17, 28.18], [-10.6, 5.6, 26.14], [-9.2, 1.53, 25.95], [-6.34, 1.49, 36.25], [-4.88, 0.11, 36.51], [-7.8, 0.1, 34.44], [-6.34, 1.49, 34.3], [-6.34, 1.49, 32.26], [-7.8, 0.1, 32.26], [-7.75, 5.6, 30.26], [-6.33, 1.49, 30.21], [-6.35, 1.6, 28.09], [-7.74, 0.06, 28.15], [-7.73, 5.69, 26.15], [-6.31, 1.47, 26.09], [-3.42, 1.49, 36.25], [-1.96, 0.11, 36.51], [-4.88, 0.1, 34.44], [-3.41, 1.49, 34.3], [-3.42, 1.49, 32.26], [-4.88, 0.1, 32.26], [-4.93, 5.53, 30.27], [-3.5, 1.47, 30.18], [-3.43, 1.31, 28.03], [-4.98, 0.05, 28.2], [-4.78, 0.06, 26.21], [-3.45, 1.51, 25.98]], "largest_force_eV_per_A": 0.097}, "notes_on_the_results": {"warnings": ["Alone, the slab of Nb₂O₅ has states deep in its gap, as a face that isn't fully reconstructed does. Its bare levels, the dipole and the work may therefore be far from a real surface's, and so may the line-up where the crystals hardly bond.", "The Fermi level has reached r²SCAN's own conduction band, whose carriers hold it back, so the barriers are less sure. The edges are read just behind the relaxed atoms.", "The joined cell has rearranged, moving an atom of O in Nb₂O₅ by 1.2 Å, and another search could end elsewhere."]}, "run_times": ["structure search with the learned potential PET-MAD and D3 (246 atoms): 498 s on 16 vCPUs (Intel Xeon).", "r²SCAN+rVV10 potentials and edges of a bulk crystal in our DFT code (14 atoms): 8 s on 16 vCPUs (Intel Xeon).", "HSE06 band edges of a bulk crystal in our DFT code (14 atoms): 19 s on 16 vCPUs (Intel Xeon).", "r²SCAN+rVV10 relaxation of a slab in our DFT code, 4 runs (120 to 246 atoms): 229 to 2,791 s each on 16 vCPUs (AMD EPYC, Intel Xeon).", "r²SCAN+rVV10 single point of a slab in our DFT code (246 atoms): 190 s on 60 vCPUs (AMD EPYC).", "r²SCAN+rVV10 single point of a slab in our DFT code, 2 runs (120 to 126 atoms): 72 to 96 s each on 16 vCPUs (AMD EPYC)."]}